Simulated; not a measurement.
{"film": "amorphous In–Ga–Zn oxide (In:Ga:Zn = 1:2:1)", "defect": "two H in an oxygen vacancy", "series": "Pairs of H in oxygen vacancies in amorphous In–Ga–Zn oxide (In:Ga:Zn = 1:2:1), from site to site", "method": "Plane-wave PAW DFT in our DFT code, at the one k-point (¼, ¼, ¼) and at the film's own fixed lattice. r²SCAN found the structures, with the middle of a smooth cutoff at 330 eV in the searches and then at 540 eV. HSE06, DD-PBE0 and HISS are single points at those structures, at 510 eV. DD-PBE0 has 1/ε∞ = 0.287 of exact exchange, by the film's calculated ε∞, and HISS is a double range-separated hybrid. An even number of electrons was relaxed without spin, and then tested for a lower magnetic state in r²SCAN, but in the hybrids only at saddles with a narrow gap. \"HSE06, relaxed\" is no single point, but has each structure converged again in HSE06. At each charge DFT relaxed starting structures about the site, and for a full shell that stayed there a learned potential proposed more. The lowest form at the site was taken, which needn't be the lowest in the cell. Where hops were searched, it then settled, step by step, into any lower minimum that it reaches with its electrons kept, either over less than 0.2 eV or, if that minimum is no hop away, by a way no higher than its lowest hop. Values are for the settled form unless they say otherwise. At charge 0 only forms with both H on metals were searched, and others may lie lower. At +2, which was searched less widely, the pair is H₂, or one H on metal with a hydroxyl near it. A hop moves an O or H by over 1.5 Å to another site, or changes what an H is bonded to. It keeps any trapped electrons at every minimum and saddle on its way, and in r²SCAN has a barrier back of at least 0.15 eV. Its barrier is r²SCAN's highest saddle over the start, with no zero-point energy or correction for images. Where it has several, those within 0.1 eV of that one were tested too, and some lower ones, as where its prefactor is large. Its rate adds the waiting time over any of them that lengthens the wait by a quarter or more in some method. An untested one may still be the slowest. A rate is along that one way, and counts no time in any minimum but the start. A hop's end may fall further. A single hop may be undone, so these aren't the activation energies of diffusion. Climbing-image nudged elastic bands (NEBs) ran towards the likeliest neighbouring minima. A saddle was sought at each hump, and any that converged was relaxed down both sides, until saddles, or NEBs with no hump, joined the two ends, or a few rounds had run. The lowest hops found are given, with each sort of end in turn. Rates are from harmonic transition-state theory with quantum modes and no thermal expansion, times Skodje and Truhlar's tunnelling factor for a parabolic barrier. A prefactor is one saddle's rate divided by exp(−barrier/kT), so it includes the zero-point energy, which the barrier leaves out. Every method's rate has r²SCAN's prefactor, in which any other mode within 15 cm⁻¹ of zero counts as 15. The modes are the whole cell's, at the lower cutoff. Structures and charges are r²SCAN's. In, Ga and Zn count as bonded to O within 2.65, 2.35 and 2.5 Å, and to H within 2.45, 2.2 and 2.25. A bond to O is broken or made if it passes that by 0.15 Å on both sides. Coordinates are in Å from the O, the vacant site, the H or the middle of two H.", "film's_making": "The film is modelled by 8 cubic, periodic and stoichiometric cells of 171 atoms, with no surface and no hydrogen of their own. A learned potential cooled each from a melt, at 10 K/ps from 1,900 to 700 K, at no pressure. r²SCAN relaxed the cells to zero pressure, though a cube keeps a shear stress of about 1 GPa, and aged them: it put a vacancy (neutral, and +2) or a proton at each O, or a hydride beside each metal atom, relaxed, undid that and relaxed again, and kept any form that was over 0.04 eV lower with no O–O or metal–metal bond. A wider search can still find lower ones. A sputtered or ALD film isn't made so, and its structure may differ.", "known_errors": "At 34 sites r²SCAN's search was repeated with twice the effort and another seed. Of their 50 lowest barriers, 37 stayed within 0.05 eV. The rest moved by a median of 24%, and three several-fold, mostly as the defect began in another form. At the full cutoff and with opposite finite differences, 12 hops' r²SCAN prefactors moved by 0.08 of a decade (root mean square; 20%), but the harmonic approximation itself wasn't tested. Converged again in cells eight times as large, in r²SCAN at the lower cutoff, 61 barriers moved by 0.10 eV (root mean square; 12% of their mean), and most where the defect rearranges the film widely. Nine more had saddles whose filled level lay over r²SCAN's conduction edge or within 0.3 eV of it, and at least four of those ionised. Even with their electrons kept at the defect, the nine fell by 25% on average (17% in HSE06 at those structures), and two by over 75%. At the same structures, 31 r²SCAN barriers differed in VASP by 0.05 eV (root mean square; 6%). Against the RPA at the same structures, 36 barriers of defects with H were on average 12% lower in r²SCAN, and 7 to 8% in HSE06 and DD-PBE0, while HISS's scattered by 12%. For 24 of bare vacancies, the root mean square difference was 5% in HSE06 and DD-PBE0, 10% in r²SCAN and 14% in HISS.", "lab_check": "We found no measured barrier or rate that is known to be this defect's, so these values are unchecked. Models of films' anneals and transistors' drift that were built on like calculations have missed their tests against measurements.", "cell": {"atoms": "In18 Ga36 Zn18 O99", "side_Å": 12.81, "film's_density_g/cm³": 5.66}, "site": "cell 7, site 159 (Ga2Zn), an O that was chosen at random, apart from its cell's others", "charges": [{"charge": "0", "start": {"vacant_O_site_in_the_perfect_film": {"its_metals_(and_how_many_O_each_has)": "Ga at 1.84 Å (5 O), Ga at 1.87 Å (4 O), Zn at 2.33 Å (6 O)", "Bader_charge_e": -1.3, "electron's_potential_energy_over_the_mean_at_O_eV": 0.44}, "hydrogen_is": "two H on metals", "hydrogen": [{"nearest_O_Å": 2.629, "its_metals": "Ga at 1.62 Å (4 O), Zn at 2.05 Å (4 O)", "other_H_Å": 2.921, "Bader_charge_e": -0.44}, {"nearest_O_Å": 2.645, "its_metals": "Ga at 1.54 Å (3 O), Zn at 2.20 Å (4 O)", "other_H_Å": 2.921, "Bader_charge_e": -0.38}]}, "search": "91 relaxations at neighbouring places, 27 NEBs and 25 saddles", "ionising": "It can give electrons to the conduction band, as it becomes H₂. In r²SCAN the lowest such way found has its top 1.57 eV over the start. That is only an upper bound, and has no rate, since the band lies well over its true edge at this k-point.", "hops": [{"hop": "from two H on metals to one H on metal and a hydroxyl", "saddles_on_the_way": 1, "H_moves_Å": [0.02, 2.54], "film's_change": {"furthest_move": "Zn by 0.91 Å", "move_over_0.5_Å": "1 Zn, 2 O, 1 In and 1 Ga", "bonds_broken": "1 In–O, 2 Ga–O and 1 Zn–O", "bonds_made": "1 In–O"}, "saddle": {"its_unstable_mode_moves_most": "H", "hydrogen": [{"nearest_O_Å": 2.63, "its_metals": "Ga at 1.61 Å (4 O), Zn at 2.10 Å (4 O)", "other_H_Å": 3.879, "Bader_charge_e": -0.44}, {"nearest_O_Å": 1.368, "next_O_Å": 2.56, "between_those_O_Å": 2.91, "nearest_O's_metals": "Ga at 1.82 Å (4 O), Zn at 1.96 Å (3 O)", "its_metals": "Ga at 1.77 Å (3 O)", "other_H_Å": 3.879, "Bader_charge_e": 0.06}], "atoms_within_3.5_Å_of_the_moving_H_xyz": "H 0.00 0.00 0.00; O -0.03 0.12 -1.36; Ga 0.05 0.92 1.51; Zn -1.96 0.45 -1.17; Ga 0.78 1.75 -1.38; Zn 0.20 -2.35 0.66; O 0.24 2.54 0.24; O -0.22 -2.57 -1.17; O 1.40 -1.90 2.09; O 1.58 1.10 2.57; O -2.90 -0.60 1.27; Ga 1.11 -2.01 -2.29; O 2.59 1.47 -1.45; O -1.27 1.93 2.46; O -2.73 -1.21 -1.59; O -2.58 2.21 -0.70", "imaginary_wavenumber_cm⁻¹": 1183}, "end": {"hydrogen_is": "one H on metal and a hydroxyl", "hydrogen": [{"nearest_O_Å": 2.574, "its_metals": "Ga at 1.62 Å (4 O), Zn at 1.99 Å (4 O)", "other_H_Å": 5.384, "Bader_charge_e": -0.45}, {"nearest_O_Å": 1.011, "next_O_Å": 1.55, "between_those_O_Å": 2.56, "nearest_O's_metals": "Ga at 1.86 Å (4 O), Zn at 1.96 Å (3 O)", "other_H_Å": 5.384, "Bader_charge_e": 0.63}], "trapped_electrons": {"of_the_highest_filled_level": "Ga with 3 O has 30% (and gains 0.85 e), Zn with 3 O has 18% (and gains 0.31 e)", "closest_of_those_metals": "Ga–Zn at 2.49 Å, against 3.09 in the perfect film"}}, "end_over_the_start_eV": {"r²SCAN": -0.14, "HSE06": -0.34, "DD-PBE0": -0.36, "HISS": -0.37, "HSE06, relaxed": -0.35}, "barrier_eV": {"r²SCAN": 0.98, "HSE06": 0.99, "DD-PBE0": 1.03, "HISS": 1.16, "HSE06, relaxed": 0.99}, "barrier's_range_across_methods": {"eV": 0.19, "percent_of_their_mean": 18}, "zero-point_change_eV": -0.06, "rates": {"100 °C": {"prefactor_THz": 93.0, "log10_of_the_rate_per_second": {"r²SCAN": 0.8, "HSE06": 0.6, "DD-PBE0": 0.1, "HISS": -1.7, "HSE06, relaxed": 0.6}, "range_in_decades": 2.5, "H's_rate_over_D's": 3.6}, "250 °C": {"prefactor_THz": 34.0, "log10_of_the_rate_per_second": {"r²SCAN": 4.1, "HSE06": 4.0, "DD-PBE0": 3.6, "HISS": 2.3, "HSE06, relaxed": 4.0}, "range_in_decades": 1.8, "H's_rate_over_D's": 2.2}, "400 °C": {"prefactor_THz": 23.0, "log10_of_the_rate_per_second": {"r²SCAN": 6.0, "HSE06": 6.0, "DD-PBE0": 5.7, "HISS": 4.7, "HSE06, relaxed": 5.9}, "range_in_decades": 1.4, "H's_rate_over_D's": 1.8}}}, {"hop": "H moves among the metals", "saddles_on_the_way": 2, "H_moves_Å": [4.02, 2.61], "film's_change": {"furthest_move": "O by 1.82 Å", "move_over_0.5_Å": "6 O, 6 Ga and 5 Zn", "bonds_broken": "6 Ga–O and 7 Zn–O", "bonds_made": "5 Ga–O and 5 Zn–O"}, "saddle": {"its_unstable_mode_moves_most": "H", "hydrogen": [{"nearest_O_Å": 2.474, "its_metals": "In at 1.84 Å (5 O)", "other_H_Å": 2.738, "Bader_charge_e": -0.45}, {"nearest_O_Å": 2.681, "its_metals": "Ga at 1.57 Å (3 O)", "other_H_Å": 2.738, "Bader_charge_e": -0.41}], "atoms_within_3.5_Å_of_the_moving_H_xyz": "H 0.00 0.00 0.00; In 0.92 -0.27 -1.57; O -0.89 2.25 0.54; O 2.09 -1.50 -0.32; O 0.18 1.62 -2.18; Ga 0.62 2.59 -0.58; H -2.46 -0.11 -1.19; O -0.12 -1.88 2.05; Ga 1.11 -2.67 0.70; O -0.37 -1.66 -2.45; Zn -2.06 -2.08 0.59; O 2.48 1.47 -0.90; Ga 0.55 -0.44 2.98; In 3.21 0.05 0.67; O -0.57 -3.25 -0.10; O -0.74 0.85 3.16; O -2.96 -0.60 1.53; O 2.31 -0.18 2.56", "imaginary_wavenumber_cm⁻¹": 74}, "end": {"hydrogen_is": "two H on metals", "hydrogen": [{"nearest_O_Å": 2.476, "its_metals": "Ga at 1.70 Å (4 O), In at 2.28 Å (5 O)", "other_H_Å": 3.999, "Bader_charge_e": -0.49}, {"nearest_O_Å": 2.742, "its_metals": "Ga at 1.57 Å (3 O)", "other_H_Å": 3.999, "Bader_charge_e": -0.42}]}, "end_over_the_start_eV": {"r²SCAN": 0.69, "HSE06": 0.6, "DD-PBE0": 0.57, "HISS": 0.46, "HSE06, relaxed": 0.61}, "barrier_eV": {"r²SCAN": 1.19, "HSE06": 1.15, "DD-PBE0": 1.14, "HISS": 1.1, "HSE06, relaxed": 1.16}, "barrier's_range_across_methods": {"eV": 0.09, "percent_of_their_mean": 8}, "zero-point_change_eV": 0.03, "rates": {"100 °C": {"prefactor_THz": 0.13, "log10_of_the_rate_per_second": {"r²SCAN": -5.0, "HSE06": -4.4, "DD-PBE0": -4.3, "HISS": -3.8, "HSE06, relaxed": -4.6}, "range_in_decades": 1.2, "H's_rate_over_D's": 1.4}, "250 °C": {"prefactor_THz": 0.14, "log10_of_the_rate_per_second": {"r²SCAN": -0.4, "HSE06": 0.0, "DD-PBE0": 0.1, "HISS": 0.5, "HSE06, relaxed": -0.1}, "range_in_decades": 0.9, "H's_rate_over_D's": 1.2}, "400 °C": {"prefactor_THz": 0.14, "log10_of_the_rate_per_second": {"r²SCAN": 2.2, "HSE06": 2.5, "DD-PBE0": 2.6, "HISS": 2.9, "HSE06, relaxed": 2.4}, "range_in_decades": 0.7, "H's_rate_over_D's": 1.2}}}, {"hop": "from two H on metals to H₂", "saddles_on_the_way": 2, "H_moves_Å": [1.82, 3.38], "film's_change": {"furthest_move": "O by 1.87 Å", "move_over_0.5_Å": "13 O, 10 Ga, 5 Zn and 1 In", "bonds_broken": "7 Ga–O and 7 Zn–O", "bonds_made": "1 In–O, 6 Ga–O and 4 Zn–O"}, "saddle": {"its_unstable_mode_moves_most": "H", "hydrogen": [{"nearest_O_Å": 2.67, "its_metals": "Zn at 1.62 Å (5 O)", "other_H_Å": 1.21, "Bader_charge_e": -0.33}, {"nearest_O_Å": 2.76, "its_metals": "Ga at 1.69 Å (3 O)", "other_H_Å": 1.21, "Bader_charge_e": -0.13}], "atoms_within_3.5_Å_of_the_moving_H_xyz": "H 0.00 0.00 0.00; H 0.78 -0.47 0.79; Ga -1.44 -0.10 -0.88; Zn 0.19 -1.74 1.62; Ga 0.64 1.83 -1.78; O -0.89 -1.67 -2.01; O 1.97 -1.40 -1.42; O 2.20 1.68 -0.93; O -2.90 0.00 0.40; O -0.62 2.78 -0.83; Ga -0.26 2.78 1.00; O -0.96 -0.45 2.82; O -1.32 -2.77 0.49; Ga -2.37 0.47 2.11; O 1.44 2.37 1.64; O -2.40 0.49 -2.36; Zn 1.00 -1.21 -3.03; In 3.36 0.00 -0.82; O -1.77 2.25 1.95", "imaginary_wavenumber_cm⁻¹": 796}, "end": {"hydrogen_is": "H₂", "hydrogen": [{"nearest_O_Å": 2.36, "other_H_Å": 0.75, "Bader_charge_e": 0.05}, {"nearest_O_Å": 2.348, "its_metals": "Zn at 2.17 Å (4 O)", "other_H_Å": 0.75, "Bader_charge_e": -0.07}], "trapped_electrons": {"of_the_highest_filled_level": "Ga with 3 O has 24% (and gains 0.72 e), Ga with 3 O has 16% (and gains 0.49 e)", "closest_of_those_metals": "Ga–Ga at 2.44 Å, against 3.01 in the perfect film"}}, "end_over_the_start_eV": {"r²SCAN": 0.35, "HSE06": 0.34, "DD-PBE0": 0.35, "HISS": 0.3, "HSE06, relaxed": 0.35}, "barrier_eV": {"r²SCAN": 1.24, "HSE06": 1.3, "DD-PBE0": 1.34, "HISS": 1.36, "HSE06, relaxed": 1.31}, "barrier's_range_across_methods": {"eV": 0.12, "percent_of_their_mean": 9}, "zero-point_change_eV": -0.02, "rates": {"100 °C": {"prefactor_THz": 2.3, "log10_of_the_rate_per_second": {"HSE06": -5.2, "DD-PBE0": -5.8, "HISS": -6.1, "HSE06, relaxed": -5.4}, "range_in_decades": 0.8, "H's_rate_over_D's": 2.8}, "250 °C": {"prefactor_THz": 1.3, "log10_of_the_rate_per_second": {"HSE06": -0.4, "DD-PBE0": -0.8, "HISS": -1.0, "HSE06, relaxed": -0.5}, "range_in_decades": 0.6, "H's_rate_over_D's": 2.1}, "400 °C": {"prefactor_THz": 1.0, "log10_of_the_rate_per_second": {"HSE06": 2.3, "DD-PBE0": 2.0, "HISS": 1.8, "HSE06, relaxed": 2.2}, "range_in_decades": 0.5, "H's_rate_over_D's": 1.8}}, "notes": ["At the saddle, in r²SCAN, the highest filled level lies over the conduction edge or within 0.3 eV of it, so in a larger cell the band may take its electrons."]}]}], "note_on_the_runs": "A run of rough relaxations has up to four, with the time of all and the steps of the longest.", "run_times": ["rough r²SCAN relaxations of a search, in our DFT code, 24 runs (172 atoms): 257 to 879 s each on 8 vCPUs (AMD EPYC).", "rough r²SCAN bands, with their saddles and descents, in our DFT code, 27 runs (172 atoms): 125 to 2,500 s each on 8 vCPUs (AMD EPYC).", "r²SCAN saddle search and single point, in our DFT code, 4 runs (172 atoms): 314 to 590 s each on 8 vCPUs (AMD EPYC).", "single points in HSE06, DD-PBE0, HISS, with the search for lower states, in our DFT code, 6 runs (172 atoms): 40 to 118 s each on one H200.", "HSE06 saddle search and single point, in our DFT code, 3 runs (172 atoms): 27 to 39 s each on one H200.", "r²SCAN relaxation and single point, in our DFT code, 3 runs (172 atoms): 284 to 460 s each on 8 vCPUs (AMD EPYC).", "HSE06 relaxation and single point, in our DFT code, 3 runs (172 atoms): 21 to 28 s each on one H200.", "the whole cell's rough r²SCAN force constants, by finite differences, in our DFT code, 4 runs (172 atoms): 175 to 196 s each on one H200."]}